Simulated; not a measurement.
{"formula": "RaBe2P2", "space_group": "I4/mmm", "property": "orbital make-up of the electronic states", "method": {"name": "r²SCAN, with Löwdin's projections of the states", "program": "our DFT code", "known_error": "In our tests on 61 crystals, our DFT code and VASP agreed within 0.05 eV on a centre and 1 point on a share nine times in ten, but another choice of orbitals often changes a share by 10 to 60% of itself, and typically moves a centre by 0.1 eV, or by 0.3 for an early metal's d and 0.7 for a metal's p."}, "notes": ["Our DFT code projects the states on free atoms' orbitals, made orthogonal by Löwdin's method, and our own script averages over energy, so counts and shares are approximate.", "A shell's centre is the mean energy of the middle 80% of its filled states, over all its element's atoms, and its marks are the means around their 10% and 90% points. Its count includes its share of the bonds, so a formally empty shell has one too.", "Energies are from the valence-band top, and states are counted down to −17 eV. A shell may have gaps between its marks, so its centre is a mean and needn't be a level. Weight in a distant band can pull a mark far out, and the centre too.", "The shares of the highest filled and the lowest empty state are means over any states that are degenerate with them. Those within 0.3 eV can differ, since a flatter band nearby can outweigh that state.", "The rest of the states lies in shells that aren't named, such as most elements' outer s, or in no orbital, as between the atoms. Most metals' empty p shells aren't projected on, so their neighbours' counts and shares take in part of that weight.", "The empty d shell of Ra is projected on for the shares, and not for the counts.", "The d shell of Ra is wide enough to take in part of the neighbours' states, so its weight in the filled states can be too high.", "The values leave out spin–orbit coupling.", "The remaining notes are on the crystal's structure and ground state.", "Nearly all the compounds of Ra from which the hull is built are copies of like elements' compounds, so a missing competing phase is likelier than usual."], "values": {"filled_shells": {"P 3p": {"electrons_per_atom": 4.2, "centre_eV": -2.68, "lower_mark_eV": -5.1, "upper_mark_eV": -0.8}}, "shares_within_0.3_eV_of_the_valence_band_top_percent": {"P 3p": 89, "Ra 6d": 5, "the rest": 7}, "shares_within_0.3_eV_of_the_conduction_band_bottom_percent": {"Ra 6d": 68, "P 3p": 4, "the rest": 29}, "shares_of_the_highest_filled_state_percent": {"P 3p": 93, "the rest": 7}, "shares_of_the_lowest_empty_state_percent": {"Ra 6d": 76, "the rest": 24}}, "structure": {"cell": {"a": 3.796, "c": 13.127}, "sites": [["Ra", "2a", 0, 0, 0], ["Be", "4d", 0, 0.5, 0.25], ["P", "4e", 0, 0, 0.3432]], "relaxed_in": "r²SCAN", "starting_structure": "a guess, made by putting other elements into another crystal's structure, with its cell estimated from like compounds, by learned potentials and a fit to DFT's volumes"}, "ground_state": {"method": "r²SCAN", "program": "our DFT code", "energy_above_hull_meV_per_atom": 0, "magnetic_order": "none"}, "notes_on_the_results": {"notes": ["The remaining notes are on the crystal's structure and ground state.", "At its size, the gap in r²SCAN is typically 20 to 40% too narrow, by our tests, and can be under half the real one."]}, "run_times": {"this_property": ["Our DFT code, r²SCAN single point with density of states, 2 runs (5 atoms, 8×8×8 k-mesh, 15×15×15 k-mesh for the density of states): 39 to 40 s each on 4 vCPUs (Intel Xeon).", "Of these, the runs added for the analysis of the shells (methods run: r²SCAN) used 2.6 vCPU-minutes.", "Of these, the runs added for the analysis of the band edges (methods run: r²SCAN) used 2.7 vCPU-minutes.", "A calculation may also rest on runs that weren't added for it."]}}